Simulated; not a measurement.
{"formula": "Sc3MnSi3", "space_group": "C2/m", "property": "magnetic ground state among collinear orders", "method": {"name": "r²SCAN", "program": "dft", "known_error": "On metals of V to Ni other than oxides and halides in our tests, it told rightly whether a magnet has a net moment or is an antiferromagnet in 82 of 96, made strong magnets' net moments 14% too large on average, and gave moments to 13 of 22 that have no magnetic order. Its competing phases and elements may have used any of our builds. Put on one zero, their energies agreed within 0.13 meV per atom in nine of ten, but about one magnetic run in fifty ended in another state."}, "notes": ["The moments are spins alone, and a site's is that within a sphere whose radius is about 0.4 of its atom's shortest bond.", "A label such as Sc1 counts that element's sites, in the structure's order.", "Plain r²SCAN's moments in the antiferromagnetic metals that we tested were about right where the measured ones are large, but 1 to 2 μB too high where those are about 2 μB or less. Plain r²SCAN also gives moments, small or large, to many metals that have no magnetic order."], "caution": "Some of these results are doubtful; see the notes after them.", "structure": {"cell": {"a": 10.089, "b": 3.996, "c": 12.872, "beta": 109.87}, "sites": [["Sc", "4i", 0.0172, 0, 0.3757], ["Sc", "4i", 0.1042, 0, 0.9227], ["Sc", "4i", 0.2398, 0, 0.2272], ["Mn", "4i", 0.2586, 0, 0.5925], ["Si", "4i", 0.3746, 0, 0.4542], ["Si", "4i", 0.386, 0, 0.9246], ["Si", "4i", 0.4652, 0, 0.7676]], "relaxed_in": "r²SCAN", "starting_structure": "a guess, made by putting other elements into another crystal's structure, and relaxing or resizing it with learned potentials"}, "values": {"magnetic_order": "antiferromagnetic", "kind_of_order_is_decided_in_this_method": true, "net_moment_μB_per_formula_unit": 0.0, "site_moments_μB": {"Sc1": [0.07, -0.07], "Sc2": [0.08, -0.08], "Sc3": [0.14, -0.14], "Mn": [3.01, -3.01]}, "list_of_orders": [{"order": "the ground state's order (spins opposed in all of the Mn–Mn pairs at 2.98 Å, all at 4.96 Å and none at 10.02 Å)", "energy_meV_per_magnetic_atom": -66}, {"order": "spins opposed in all of the Mn–Mn pairs at 2.98 Å, all at 4.96 Å and all at 10.02 Å", "energy_meV_per_magnetic_atom": -66}, {"order": "parallel spins", "energy_meV_per_magnetic_atom": 0}, {"order": "spins opposed in none of the Mn–Mn pairs at 2.98 Å, none at 4.96 Å and all at 10.02 Å", "energy_meV_per_magnetic_atom": 3.9}]}, "ground_state": {"method": "r²SCAN", "program": "dft", "energy_above_hull_meV_per_atom": 10}, "notes_on_the_results": {"notes": ["By their coarse meshes of k-points, the list's energies can be several meV off.", "Spins are opposed in all of the Mn–Mn pairs at 3.07 Å and in none at 4.00 Å. The spins form (001) layers 2.2 to 9.9 Å apart, two up and two down.", "This is the lowest state found from 13 collinear starts. The list's distances and energies, per Mn, are from rougher runs with fewer k-points, on the structure relaxed from parallel spins. With the two compared states relaxed and with the full k-points, this state lies 84 meV per Mn below parallel spins. The list leaves out further states, from +19.6 up."]}}